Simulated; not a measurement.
{"material": "amorphous Si₈₅Sc₁₅ oxynitride with 27% N", "family": "silicate, aluminate and oxynitride glasses", "design": {"Al": 0, "Mg": 0, "Sr": 0, "La": 0, "Y": 0, "Sc": 15, "Ta": 0, "Ti": 0, "nitrogen": 27}, "nominal_atomic_percent": {"Si": 31.53, "Sc": 5.56, "O": 45.92, "N": 16.98}, "method": "One small cell of this glass, which a learned potential quenched from the melt. r²SCAN in the DFT code relaxed the atoms without spin, in a cell whose volume the potential had set, and HSE06 was run on the result. A gap lies between a cell's highest filled and lowest empty levels at Γ, so tail and defect states count. The formation energy is from the elements' crystals and O₂ and N₂ molecules, with no correction. The quench is many orders of magnitude faster than any real melt's, and the glass has no hydrogen or pores, so a deposited film may be denser or lighter. This composition may crystallise, unmix or lose nitrogen when it is really melted.", "check_against_measurements": "None of these values has been checked against measurements.", "atoms_in_the_cell": {"N": 14, "O": 37, "Sc": 4, "Si": 26}, "shows_crystalline_order": false, "formation_energy_ev_per_atom": -2.406, "r2scan_gap_ev": 3.084, "hse06_gap_ev": 4.149, "relaxation": {"converged": true, "steps": 5, "energy_change_ev": -0.116, "largest_force_left_ev_per_angstrom": 0.055}, "structure_from_the_learned_potential": {"cubic_cell_side_angstrom": 10.21, "positions_angstrom": {"N": [[6.075, 4.02, 5.457], [7.392, 1.63, 4.881], [8.157, 4.487, 8.593], [8.084, 5.454, 0.986], [9.178, 1.782, 9.304], [6.794, 8.997, 4.567], [6.785, 6.927, 6.476], [7.094, 10.039, 9.747], [7.166, 7.232, 9.228], [4.749, 1.354, 5.743], [5.881, 9.539, 7.276], [2.246, 8.229, 9.414], [8.433, 9.222, 7.428], [6.964, 1.911, 7.671]], "O": [[0.353, 3.546, 4.098], [1.377, 2.215, 7.858], [5.536, 0.698, 3.119], [3.817, 6.275, 9.143], [1.74, 9.506, 1.488], [4.337, 8.668, 5.697], [5.777, 4.78, 9.596], [0.537, 5.149, 1.154], [0.922, 8.832, 6.971], [1.337, 8.713, 3.807], [3.186, 6.843, 1.447], [8.998, 2.895, 2.031], [4.873, 8.421, 0.087], [3.014, 0.527, 3.658], [10.039, 7.751, 0.478], [4.316, 2.933, 3.653], [6.582, 3.689, 2.62], [2.301, 4.657, 3.061], [4.718, 5.406, 3.148], [1.121, 6.158, 4.769], [0.891, 10.176, 9.257], [3.121, 10.187, 7.58], [9.289, 6.733, 7.724], [1.376, 2.298, 0.312], [8.66, 4.869, 6.037], [9.466, 8.068, 5.138], [9.677, 6.951, 2.84], [8.197, 0.315, 2.801], [3.632, 4.368, 0.819], [2.269, 4.005, 5.873], [3.301, 3.933, 8.359], [7.218, 2.833, 0.262], [7.041, 8.189, 1.551], [0.647, 4.671, 7.736], [7.206, 5.913, 4.043], [0.653, 1.141, 2.863], [9.934, 0.49, 5.53]], "Sc": [[0.853, 3.302, 1.919], [7.654, 7.652, 3.294], [8.159, 0.993, 0.855], [9.38, 1.783, 4.136]], "Si": [[1.668, 10.113, 3.009], [7.176, 0.125, 8.049], [1.909, 9.3, 8.123], [6.945, 0.328, 3.893], [9.657, 6.291, 1.262], [1.045, 8.82, 0.23], [4.144, 4.747, 9.501], [7.893, 7.578, 7.708], [3.467, 5.367, 2.114], [6.328, 2.283, 6.014], [4.352, 1.358, 4.039], [9.32, 5.131, 7.514], [6.527, 8.505, 0.057], [7.899, 2.797, 8.862], [7.231, 5.563, 9.636], [5.989, 8.404, 5.917], [1.943, 3.702, 7.461], [0.631, 1.716, 9.237], [7.162, 5.426, 5.578], [1.505, 4.579, 4.543], [7.748, 3.826, 1.545], [9.709, 9.308, 6.264], [0.395, 7.457, 4.151], [4.419, 10.09, 6.603], [5.498, 4.079, 3.769], [3.584, 7.484, 10.168]]}}, "structure_relaxed_by_dft": {"cubic_cell_side_angstrom": 10.21, "positions_angstrom": {"N": [[6.095, 4.016, 5.453], [7.382, 1.622, 4.881], [8.149, 4.491, 8.587], [8.077, 5.464, 0.975], [9.173, 1.802, 9.306], [6.809, 8.984, 4.56], [6.811, 6.927, 6.471], [7.105, 10.029, 9.746], [7.164, 7.235, 9.229], [4.762, 1.326, 5.727], [5.899, 9.537, 7.272], [2.266, 8.244, 9.434], [8.438, 9.219, 7.418], [6.981, 1.907, 7.667]], "O": [[0.336, 3.577, 4.108], [1.371, 2.207, 7.863], [5.529, 0.67, 3.11], [3.815, 6.272, 9.129], [1.708, 9.538, 1.492], [4.354, 8.674, 5.684], [5.767, 4.786, 9.585], [0.517, 5.155, 1.143], [0.943, 8.836, 6.974], [1.341, 8.725, 3.805], [3.213, 6.829, 1.449], [9.002, 2.93, 2.025], [4.885, 8.416, 0.066], [3.008, 0.537, 3.652], [10.059, 7.754, 0.479], [4.343, 2.919, 3.65], [6.59, 3.685, 2.624], [2.302, 4.641, 3.05], [4.72, 5.391, 3.155], [1.136, 6.164, 4.758], [0.872, 10.16, 9.252], [3.146, 10.171, 7.594], [9.299, 6.729, 7.73], [1.349, 2.285, 0.323], [8.662, 4.871, 6.035], [9.483, 8.067, 5.142], [9.672, 6.967, 2.841], [8.178, 0.33, 2.794], [3.643, 4.372, 0.808], [2.266, 3.996, 5.869], [3.293, 3.918, 8.363], [7.197, 2.856, 0.255], [7.027, 8.19, 1.556], [0.634, 4.648, 7.732], [7.177, 5.903, 4.04], [0.633, 1.155, 2.901], [9.947, 0.495, 5.558]], "Sc": [[0.82, 3.296, 1.92], [7.632, 7.655, 3.302], [8.1, 1.007, 0.866], [9.355, 1.792, 4.187]], "Si": [[1.652, 10.136, 3.021], [7.187, 0.13, 8.044], [1.927, 9.297, 8.135], [6.934, 0.32, 3.89], [9.65, 6.303, 1.271], [1.057, 8.825, 0.238], [4.137, 4.748, 9.494], [7.898, 7.579, 7.708], [3.481, 5.349, 2.116], [6.322, 2.275, 6.014], [4.361, 1.341, 4.026], [9.32, 5.134, 7.507], [6.534, 8.502, 0.064], [7.885, 2.803, 8.865], [7.225, 5.57, 9.629], [6.008, 8.397, 5.912], [1.938, 3.693, 7.456], [0.613, 1.714, 9.242], [7.161, 5.429, 5.576], [1.506, 4.583, 4.535], [7.747, 3.841, 1.543], [9.721, 9.306, 6.271], [0.4, 7.465, 4.143], [4.436, 10.075, 6.598], [5.51, 4.074, 3.779], [3.6, 7.474, 10.167]]}}, "run_times": ["a learned potential's quench at 7 K/ps in LAMMPS, 4 melts to a run, 4 runs (399 to 402 atoms): 5,190 to 5,293 s each on 4 vCPUs (AMD EPYC).", "a learned potential's quench of 6 small cells in LAMMPS (81 atoms): 215 s on 4 vCPUs (AMD EPYC).", "r²SCAN relaxation, 6 runs (78 to 81 atoms): 31 to 63 s each on 16 vCPUs (AMD EPYC).", "r²SCAN single point, 6 runs (78 to 81 atoms): 5 to 13 s each on 16 vCPUs (AMD EPYC).", "HSE06 single point, 6 runs (78 to 81 atoms): 12 to 22 s each on 16 vCPUs (AMD EPYC)."]}